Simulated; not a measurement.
{"property": "how strain changes a point defect's energies", "host": "β-Si3N4", "formula": "Si3N4", "defect": "an interstitial Rh", "symbol": "Rh_i", "method": "Plane-wave PAW DFT, in a supercell of 168 sites with one k-point away from Γ, Gaussian smearing of 0.01 eV and no symmetry, at 0 K and without vibrations, dispersion or spin–orbit coupling. Each charge starts from its own lowest site, structure and spin, which a search of many sites, rebonded shapes and random moves had found in r²SCAN and HSE06, without strain. HSE06 relaxed the atoms to 0.005 eV/Å without strain, and to 0.01 at each strain of the series. DD-r²SCAN and r²SCAN each moved the atoms again, without strain. Each method has its own lattice and elastic constants, and its cutoff's middle is 510 eV in HSE06, 570 eV in DD-r²SCAN and 570 eV in r²SCAN. DD-r²SCAN is a dielectric-dependent global hybrid on r²SCAN, whose 24.8% of exact exchange is the inverse of r²SCAN's optical permittivity. Each relaxed cell was searched for lower electronic states, with an open shell's net spin held. A strained one starts from the unstrained structure and magnetic order, so another form may come lower under strain. Dipoles come from the stress less the perfect supercell's, averaged over the defect's own symmetry. Charged formation energies have Kumagai and Oba's correction, with r²SCAN's static permittivity and its slope in the strain. Their dipoles take the band edge's own slope, in place of the program's estimated offset.", "known_error": "Against measurements, and as a share of their mean size, HSE06 missed the volumes of 12 dopants in Si, Ge, GaAs and diamond by 20% on average, the pressure shifts of 16 levels in Si, Ge, GaAs and InP by 19%, and the traceless dipoles of 6 defects in Si and diamond by 26%, with every clear sign right. Most of those levels' shifts are largely the band's own. No other host was checked, and so no oxide or nitride.", "definitions": "Strain and stress are positive in tension. The conventional cell's a lies along x and its b in the plane of x and y, and tensors are listed as xx, yy, zz, yz, xz and xy. The elastic dipole is minus the formation energy's slope in the strain, with the atoms' chemical potentials fixed. The relaxation volume is that energy's slope in the pressure, where 1 Å³ is 6.24 meV/GPa. It's the crystal's change of volume at a fixed number of sites. An atom's listed neighbours are only its nearest, and may leave out bonds that are over about a tenth longer. A charged defect's values depend on where its electrons go, and have the Fermi level tied to the valence band's top unless they name the conduction band. Where a strain splits either edge, dipoles and slopes take its mean, while the series takes the highest valence state and the lowest conduction one. Under biaxial strain the crystal is a film on the named plane with a free face, and under uniaxial stress a bar along the named direction with free sides, both by linear elasticity. Slopes are for the printed orientation under each equivalent plane or direction. The series takes at each sign the one that lowers the energy most, as if the defect could turn. Each charge is oriented and turned by itself, so the difference of two charges' printed slopes needn't be a level's. The values hold only for the printed form and its copies under the host's symmetry. Any form on an unlike site or along an unlike bond wasn't strained, though it can lie close in energy and have slopes of the other sign.", "notes": ["By the search it can also take the charge -3 and +2, at which it wasn't strained.", "All the methods share a supercell and k-point that needn't have the host's symmetry. Where an unpaired electron has nearly equal orbitals to choose from, that can pick one or turn the dipole.", "At a uniaxial strain of -1% in HSE06, the charge 0 may have changed its form, as an atom moved 0.34 Å."], "host_crystal": {"space_group": "P6_3/m", "a_b_c_Å": {"HSE06": [7.598, 7.598, 2.903], "DD-r²SCAN": [7.566, 7.566, 2.892], "r²SCAN": [7.605, 7.605, 2.906]}, "volume_per_atom_Å3": {"HSE06": 10.36, "DD-r²SCAN": 10.24, "r²SCAN": 10.4}, "bulk_modulus_GPa": {"HSE06": 257, "DD-r²SCAN": 269, "r²SCAN": 254}, "elastic_constants_in_HSE06_GPa": {"C11": 439, "C12": 199, "C13": 116, "C33": 571, "C44": 109, "C66": 120}, "band_gap_eV": {"HSE06": 5.78, "DD-r²SCAN": 7.01, "r²SCAN": 4.99}, "gap_under_pressure_meV_per_GPa": {"HSE06": 13.8, "DD-r²SCAN": 14.1, "r²SCAN": 14.4}, "dipole_to_add_per_unit_charge_for_the_conduction_band_in_HSE06_eV": [-4.3, -4.3, 21.1, 0.0, 0.0, 0.0]}, "states": [{"charge": 1, "net_spin_μB": 2, "structure_in_HSE06": {"point_group_within_0.04_Å": "-3", "in_words": "One Rh lies between the sites, with 6 N at 2.46 Å and 6 Si at 2.81 Å. The largest moments, in μB, are 1.60 on Rh.", "nearest_atoms_Å": ["Rh 0.00 0.00 0.00", "N -1.34 -1.93 0.73", "N 0.99 -2.12 -0.73", "N -2.34 0.20 -0.73", "N 2.34 -0.20 0.73", "N 1.34 1.93 -0.73", "N -0.99 2.12 0.73", "Si 2.46 -1.15 -0.74", "Si -0.23 2.70 -0.74", "Si 2.22 1.55 0.75", "Si 0.23 -2.70 0.75", "Si -2.22 -1.55 -0.74", "Si -2.46 1.15 0.75"]}, "Bader_charges_and_volumes_in_HSE06": "Rh +0.50 e and 17.4 Å³; the perfect host's N -2.39 e and 15.7 Å³; the perfect host's Si +3.19 e and 3.2 Å³", "elastic_dipole_eV": {"HSE06": [4.8, 4.8, 4.4, 0.0, 0.0, 0.0], "DD-r²SCAN": [5.8, 5.8, 3.9, 0.0, 0.0, 0.0], "r²SCAN": [5.0, 5.0, 4.7, 0.0, 0.0, 0.0]}, "relaxation_volume_Å3": {"HSE06": 2.9, "DD-r²SCAN": 3.1, "r²SCAN": 3.1}, "relaxation_volume_with_the_Fermi_level_at_the_conduction_band_Å3": {"HSE06": 5.1, "DD-r²SCAN": 5.3, "r²SCAN": 5.4}, "slopes_of_the_formation_energy": {"meV_per_%_of_biaxial_strain": {"(0 0 1)": {"HSE06": -78, "DD-r²SCAN": -100, "r²SCAN": -80}}, "meV_per_%_of_strain_under_uniaxial_stress": {"[1 0 0], [1 1 0], [0 1 0]": {"HSE06": -22, "DD-r²SCAN": -29, "r²SCAN": -23}}}}, {"charge": 0, "net_spin_μB": 1, "structure_in_HSE06": {"point_group_within_0.04_Å": "1", "in_words": "One Rh lies between the sites, with 4 N at 2.38 to 2.58 Å, 1 Si at 2.51 Å, 2 Si at 2.72 to 2.76 Å and 2 N at 2.78 to 2.79 Å. The largest moments, in μB, are 0.85 on Rh.", "nearest_atoms_Å": ["Rh 0.00 0.00 0.00", "N 2.33 -0.01 -0.46", "N 0.92 -1.98 1.01", "N -1.53 -1.83 -0.46", "Si 0.12 -2.46 -0.48", "N -1.08 2.29 -0.45", "Si 2.33 -0.95 1.01", "Si 2.11 1.73 -0.45", "N 1.32 2.22 1.02", "N -2.57 0.38 1.02"]}, "Bader_charges_and_volumes_in_HSE06": "Rh +0.00 e and 19.0 Å³", "elastic_dipole_eV": {"HSE06": [6.2, 1.5, 7.0, 1.0, 0.1, 1.5], "DD-r²SCAN": [7.1, 2.0, 6.5, 0.9, 0.1, 1.7], "r²SCAN": [6.6, 1.9, 7.4, 1.0, 0.0, 1.4]}, "relaxation_volume_Å3": {"HSE06": 3.0, "DD-r²SCAN": 3.1, "r²SCAN": 3.3}, "slopes_of_the_formation_energy": {"meV_per_%_of_biaxial_strain": {"(0 0 1)": {"HSE06": -49, "DD-r²SCAN": -66, "r²SCAN": -56}}, "meV_per_%_of_strain_under_uniaxial_stress": {"[1 0 0]": {"HSE06": -47, "DD-r²SCAN": -55, "r²SCAN": -49}, "[1 1 0]": {"HSE06": -16, "DD-r²SCAN": -22, "r²SCAN": -17}, "[0 1 0]": {"HSE06": 21, "DD-r²SCAN": 21, "r²SCAN": 18}}}}, {"charge": -1, "net_spin_μB": 0, "structure_in_HSE06": {"point_group_within_0.1_Å": "m", "in_words": "One Rh lies between the sites, with 3 N at 2.34 to 2.51 Å and 3 Si at 2.44 to 2.73 Å.", "nearest_atoms_Å": ["Rh 0.00 0.00 0.00", "N 2.34 -0.15 0.00", "N -1.50 -1.89 0.00", "Si 0.19 -2.44 0.00", "N -1.07 2.27 0.00", "Si 2.04 1.58 0.00", "Si -2.45 1.20 0.00"]}, "Bader_charges_and_volumes_in_HSE06": "Rh -0.47 e and 20.4 Å³", "elastic_dipole_eV": {"HSE06": [0.9, -0.9, 13.0, 0.0, 0.0, -0.3], "DD-r²SCAN": [1.8, -0.5, 12.7, 0.0, 0.0, -0.5], "r²SCAN": [1.5, -0.1, 13.5, 0.0, 0.0, -0.7]}, "relaxation_volume_Å3": {"HSE06": 2.5, "DD-r²SCAN": 2.6, "r²SCAN": 2.9}, "relaxation_volume_with_the_Fermi_level_at_the_conduction_band_Å3": {"HSE06": 0.3, "DD-r²SCAN": 0.4, "r²SCAN": 0.6}, "slopes_of_the_formation_energy": {"meV_per_%_of_biaxial_strain": {"(0 0 1)": {"HSE06": 53, "DD-r²SCAN": 38, "r²SCAN": 40}}, "meV_per_%_of_strain_under_uniaxial_stress": {"[1 0 0]": {"HSE06": 2, "DD-r²SCAN": -5, "r²SCAN": 0}, "[1 1 0]": {"HSE06": 26, "DD-r²SCAN": 25, "r²SCAN": 25}, "[0 1 0]": {"HSE06": 18, "DD-r²SCAN": 13, "r²SCAN": 9}}}}], "levels": [{"transition": "(+1/0)", "above_the_valence_band_eV": {"HSE06": 3.12, "DD-r²SCAN": 3.9, "r²SCAN": 2.52}, "growth_of_its_distance_from_the_valence_band_meV_per_GPa": {"HSE06": 1, "DD-r²SCAN": 0, "r²SCAN": 1}, "growth_of_its_distance_from_the_conduction_band_meV_per_GPa": {"HSE06": 13, "DD-r²SCAN": 14, "r²SCAN": 13}}, {"transition": "(0/-1)", "above_the_valence_band_eV": {"HSE06": 3.87, "DD-r²SCAN": 4.66, "r²SCAN": 3.08}, "growth_of_its_distance_from_the_valence_band_meV_per_GPa": {"HSE06": -3, "DD-r²SCAN": -3, "r²SCAN": -2}, "growth_of_its_distance_from_the_conduction_band_meV_per_GPa": {"HSE06": 17, "DD-r²SCAN": 17, "r²SCAN": 17}}], "agreement_of_the_methods": "Each of the defect's volumes and slopes has 3 methods. Of the 15 that aren't close to zero, they agree on every sign, and their range is a median 15% of the largest size.", "series_in_HSE06": {"hydrostatic_pressure": {"volume_change_%": [-1.5, 0.0, 1.5], "pressure_GPa": [3.96, 0.0, -3.74], "band_gap_eV": [5.837, 5.784, 5.731], "charge_+1": {"change_in_formation_energy_meV": [72, 0, -68], "the_same_at_the_conduction_band_meV": [125, 0, -121], "mean_distance_from_Rh_to_its_6_nearest_N_Å": [2.447, 2.457, 2.467]}, "charge_0": {"change_in_formation_energy_meV": [73, 0, -71], "mean_distance_from_Rh_to_its_4_nearest_N_Å": [2.441, 2.448, 2.455]}, "charge_-1": {"change_in_formation_energy_meV": [60, 0, -60], "mean_distance_from_Rh_to_its_3_nearest_N_Å": [2.412, 2.421, 2.43]}, "(+1/0)_above_the_valence_band_eV": [3.124, 3.122, 3.119], "(0/-1)_above_the_valence_band_eV": [3.857, 3.87, 3.881]}, "biaxial_strain_on_(0 0 1)": {"strain_%": [-2.0, -1.0, 0.0, 1.0, 2.0], "stress_GPa": [-12.24, -6.02, 0.0, 5.8, 11.34], "volume_change_per_unit_strain": 1.59, "band_gap_eV": [5.433, 5.61, 5.784, 5.918, 5.763], "rise_of_the_valence_top_beyond_its_mean_slope_meV": [2, 1, 0, 1, 4], "charge_+1": {"change_in_formation_energy_meV": [180, 83, 0, -71, -131], "the_same_at_the_conduction_band_meV": [-171, -90, 0, 63, -152], "mean_distance_from_Rh_to_its_6_nearest_N_Å": [2.418, 2.438, 2.457, 2.477, 2.498]}, "charge_0": {"change_in_formation_energy_meV": [113, 52, 0, -46, -86], "mean_distance_from_Rh_to_its_4_nearest_N_Å": [2.412, 2.43, 2.448, 2.465, 2.482]}, "charge_-1": {"change_in_formation_energy_meV": [-111, -57, 0, 50, 88], "mean_distance_from_Rh_to_its_3_nearest_N_Å": [2.381, 2.401, 2.421, 2.442, 2.464]}, "(+1/0)_above_the_valence_band_eV": [3.056, 3.091, 3.122, 3.148, 3.167], "(0/-1)_above_the_valence_band_eV": [3.646, 3.761, 3.87, 3.966, 4.045]}, "uniaxial_stress_along_[1 0 0]_unless_another_is_named": {"strain_%": [-1.0, 0.0, 1.0], "stress_GPa": [-3.38, 0.0, 3.43], "volume_change_per_unit_strain": 0.46, "band_gap_eV": [5.732, 5.784, 5.831], "charge_+1": {"change_in_formation_energy_meV": [29, 0, -16], "the_same_at_the_conduction_band_meV": [-23, 0, 31], "mean_distance_from_Rh_to_its_6_nearest_N_Å": [2.452, 2.457, 2.463]}, "charge_0": {"direction": ["[0 1 0]", null, "[1 0 0]"], "change_in_formation_energy_meV": [-38, 0, -49], "mean_distance_from_Rh_to_its_4_nearest_N_Å": [2.508, 2.448, 2.449]}, "charge_-1": {"direction": ["[1 1 0]", null, "[1 0 0]"], "change_in_formation_energy_meV": [-38, 0, -6], "mean_distance_from_Rh_to_its_3_nearest_N_Å": [2.413, 2.421, 2.425]}, "(+1/0)_above_the_valence_band_eV": [3.055, 3.122, 3.09], "(0/-1)_above_the_valence_band_eV": [3.871, 3.87, 3.913]}}, "run_times": ["HSE06 relaxation and search for lower states of the perfect supercell, in the DFT code (168 atoms): 25 s on one H200.", "HSE06 relaxation and search for lower states, in the DFT code, 3 runs (169 atoms): 27 to 40 s each on one H100.", "HSE06 relaxations and searches for lower states under strain of the perfect supercell, in the DFT code, 4 runs (168 atoms): 36 to 72 s each on one H200.", "HSE06 relaxations and searches for lower states under strain, in the DFT code, 3 runs (169 atoms): 145 to 204 s each on one H100.", "HSE06 relaxations and searches for lower states under strain of the perfect supercell, in the DFT code (168 atoms): 38 s on one H100.", "DD-r²SCAN relaxation and search for lower states of the perfect supercell, in the DFT code (168 atoms): 33 s on one H100.", "DD-r²SCAN relaxation and search for lower states, in the DFT code, 3 runs (169 atoms): 50 to 66 s each on one H100.", "r²SCAN relaxation and search for lower states of the perfect supercell, in the DFT code (168 atoms): 95 s on 8 vCPUs (AMD EPYC).", "r²SCAN relaxation and search for lower states, in the DFT code, 3 runs (169 atoms): 281 to 599 s each on 8 vCPUs (Intel Xeon)."]}